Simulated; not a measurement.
{"formula": "ScPt12Sn3", "space_group": "P4/mmm", "property": "plasma frequency and Fermi velocity", "method": {"name": "r²SCAN", "program": "The DFT code and BoltzTraP2 26.3.1", "known_error": "In our tests on 28 metals, its plasma frequencies missed the measured ones by 13% in the median and were mostly too high, most of all in the magnets Fe and FeSn, at 1.7 and 2.6 times the measured."}, "notes": ["BoltzTraP2 interpolated the bands from 207 irreducible k-points. The sums over the Fermi surface are at 300 K, without spin–orbit coupling. The plasma frequency is Drude's, unscreened. All electrons are taken to have one mean free path λ, which isn't calculated. Correlations that make electrons heavier are left out."], "structure": {"cell": {"a": 4.01, "c": 16.08}, "sites": [["Sc", "1a", 0, 0, 0], ["Pt", "1c", 0.5, 0.5, 0], ["Pt", "1d", 0.5, 0.5, 0.5], ["Pt", "2h", 0.5, 0.5, 0.2496], ["Pt", "4i", 0, 0.5, 0.1221], ["Pt", "4i", 0, 0.5, 0.3744], ["Sn", "1b", 0, 0, 0.5], ["Sn", "2g", 0, 0, 0.2468]], "relaxed_in": "r²SCAN", "starting_structure": "a guess, made by putting other elements into another crystal's structure, and relaxing or resizing it with learned potentials"}, "values": {"plasma_frequency_eV": 2.21, "rms_fermi_velocity_1e5_m_per_s": 2.71, "resistivity_times_mean_free_path_1e-16_ohm_m2": 30.1, "lowest_plasma_frequency_eV": 1.72, "highest_plasma_frequency_eV": 2.41, "resistivity_times_mean_free_path_along_best_axis_1e-16_ohm_m2": 25.8, "resistivity_times_mean_free_path_along_worst_axis_1e-16_ohm_m2": 45.2}, "ground_state": {"method": "r²SCAN", "program": "dft", "energy_above_hull_meV_per_atom": 0, "magnetic_order": "none"}, "notes_on_the_results": {"notes": ["The plasma frequency is 2.41 eV in the ab plane and 1.72 along c, with a root mean square of 2.21. On their own k-mesh, these sums have 0.41 states per eV and atom at the Fermi level.", "The resistivity times λ is 25.8 × 10⁻¹⁶ Ω m² in the ab plane and 45.2 along c, with a harmonic mean of 30.1."]}, "run_times": {"this_property": ["r²SCAN single point with band energies, 5 runs (16 atoms, 196 k-points): from 11 s (bands at 40 k-points) to 1.8 min (bands at 320 k-points) on 16 vCPUs, summing to 3.2 min.", "BoltzTraP2, band interpolation and Boltzmann transport, 3 runs (16 atoms, 12 bands): from 3 s (40 irreducible k-points) to 5 s (207 irreducible k-points) on 4 vCPUs (AMD EPYC), summing to 12 s.", "Together these used 53 vCPU-minutes."]}}